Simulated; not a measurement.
{"series": "Reactions of WH2(O)Cl2 in the gas: exchange at W–Cl", "what_changes": "the other molecule", "about": "These values are gathered from the members' own records, and the series may have further members that aren't given here. A pair of members is compared in the methods that have both. The methods disagree on it if two put it in opposite orders, each by more than any stated margin, and it's otherwise too close to tell if one is within that margin. Signs are counted likewise. A percentage is null where the mean size is within the margin. Agreement between methods doesn't show that they're right.", "quantities": [{"quantity": "the reaction's enthalpy at 298 K, in kJ/mol", "methods_and_checks": ["Single points in def2-TZVPD in PySCF, on ωB97X-D3(BJ) structures (or in a few cases ωB97X-V's) that the learned potential OrbMol-v2 proposed, with harmonic thermal terms. Each is one reaction of free molecules in the gas, which was listed by rule, and the pair may react faster in another way. Against measurements on small molecules, ωB97M-V missed three of our five marks. Its reaction enthalpies are off by 7 kJ/mol on average (8%) in 27 cases with no transition metal, which passed, and by 20 (24%) in 14 with one, which missed. Its 16 rates of abstraction are off threefold on average, which passed. Its 12 other rates are off twentyfold, and their changes between like cases by 106%, which missed. The worst are its only two of transition metals: Ti(NMe2)4 with NH3 is ten million times too slow, for no known reason, and Fe(CO)4 with H2, which changes spin, 20,000 times too fast. Its 20 activation energies are off by 7 kJ/mol (42%), which missed. In that order CCSD(T), which lacks that Ti case, is off by 6%, 16%, elevenfold, eightfold and 21%. Four more cases have no calculated rate. Nearly all the rates are of silanes and germanes, and none is of Mo, W, Ru, Rh or Ir, nor of an exchange between centres, a silylation, an addition to an oxo or a transfer of O."], "members": [{"member": "WH2(O)Cl2 + AlH3 → WH3(O)Cl + AlH2Cl", "ωB97M-V": -65.6, "PW6B95-D3(BJ)": -58.0, "PBE0-D3(BJ)": -59.0, "r²SCAN-D4": -55.7}, {"member": "WH2(O)Cl2 + BH3 → WH3(O)Cl + BH2Cl", "ωB97M-V": -1.4, "PW6B95-D3(BJ)": 3.7, "PBE0-D3(BJ)": 1.3, "r²SCAN-D4": 8.4}, {"member": "WH2(O)Cl2 + H2 → WH3(O)Cl + HCl", "ωB97M-V": 85.2, "PW6B95-D3(BJ)": 95.4, "PBE0-D3(BJ)": 90.6, "r²SCAN-D4": 103.4}, {"member": "WH2(O)Cl2 + SiH4 → WH3(O)Cl + SiH3Cl", "ωB97M-V": 10.7, "PW6B95-D3(BJ)": 19.3, "PBE0-D3(BJ)": 17.4, "r²SCAN-D4": 24.4}], "agreement": {"margin": 4.0, "all methods": {"on_each_member's_sign": {"agree": 3, "disagree": 0, "too_close_to_tell": 1}, "on_each_pair's_order": {"agree": 6, "disagree": 0}}, "PW6B95-D3(BJ) against ωB97M-V": {"on_each_member's_sign": {"agree": 3, "disagree": 0, "too_close_to_tell": 1}, "on_each_pair's_order": {"agree": 6, "disagree": 0}, "mean_difference": 7.88, "mean_absolute_difference_as_percent_of_the_mean_size": 19.3, "mean_absolute_difference_in_changes_between_members_as_percent_of_their_mean_size": 3.5}, "PBE0-D3(BJ) against ωB97M-V": {"on_each_member's_sign": {"agree": 3, "disagree": 0, "too_close_to_tell": 1}, "on_each_pair's_order": {"agree": 6, "disagree": 0}, "mean_difference": 5.35, "mean_absolute_difference_as_percent_of_the_mean_size": 13.1, "mean_absolute_difference_in_changes_between_members_as_percent_of_their_mean_size": 2.8}, "r²SCAN-D4 against ωB97M-V": {"on_each_member's_sign": {"agree": 3, "disagree": 0, "too_close_to_tell": 1}, "on_each_pair's_order": {"agree": 6, "disagree": 0}, "mean_difference": 12.9, "mean_absolute_difference_as_percent_of_the_mean_size": 31.7, "mean_absolute_difference_in_changes_between_members_as_percent_of_their_mean_size": 6.2}}}, {"quantity": "the enthalpy of the fastest path's highest saddle over the free reactants at 298 K, in kJ/mol", "methods_and_checks": ["Single points in def2-TZVPD in PySCF, on ωB97X-D3(BJ) structures (or in a few cases ωB97X-V's) that the learned potential OrbMol-v2 proposed, with harmonic thermal terms. Each is one reaction of free molecules in the gas, which was listed by rule, and the pair may react faster in another way. Against measurements on small molecules, ωB97M-V missed three of our five marks. Its reaction enthalpies are off by 7 kJ/mol on average (8%) in 27 cases with no transition metal, which passed, and by 20 (24%) in 14 with one, which missed. Its 16 rates of abstraction are off threefold on average, which passed. Its 12 other rates are off twentyfold, and their changes between like cases by 106%, which missed. The worst are its only two of transition metals: Ti(NMe2)4 with NH3 is ten million times too slow, for no known reason, and Fe(CO)4 with H2, which changes spin, 20,000 times too fast. Its 20 activation energies are off by 7 kJ/mol (42%), which missed. In that order CCSD(T), which lacks that Ti case, is off by 6%, 16%, elevenfold, eightfold and 21%. Four more cases have no calculated rate. Nearly all the rates are of silanes and germanes, and none is of Mo, W, Ru, Rh or Ir, nor of an exchange between centres, a silylation, an addition to an oxo or a transfer of O."], "members": [{"member": "WH2(O)Cl2 + H2 → WH3(O)Cl + HCl", "ωB97M-V": 109.3, "PW6B95-D3(BJ)": 111.0, "PBE0-D3(BJ)": 95.5, "r²SCAN-D4": 101.3}, {"member": "WH2(O)Cl2 + SiH4 → WH3(O)Cl + SiH3Cl", "ωB97M-V": 72.7, "PW6B95-D3(BJ)": 69.1, "PBE0-D3(BJ)": 63.1, "r²SCAN-D4": 71.8}], "agreement": {"margin": 4.0, "all methods": {"on_each_member's_sign": {"agree": 2, "disagree": 0}, "on_each_pair's_order": {"agree": 1, "disagree": 0}}, "PW6B95-D3(BJ) against ωB97M-V": {"on_each_member's_sign": {"agree": 2, "disagree": 0}, "on_each_pair's_order": {"agree": 1, "disagree": 0}, "mean_difference": -0.95, "mean_absolute_difference_as_percent_of_the_mean_size": 2.9, "mean_absolute_difference_in_changes_between_members_as_percent_of_their_mean_size": 14.5}, "PBE0-D3(BJ) against ωB97M-V": {"on_each_member's_sign": {"agree": 2, "disagree": 0}, "on_each_pair's_order": {"agree": 1, "disagree": 0}, "mean_difference": -11.7, "mean_absolute_difference_as_percent_of_the_mean_size": 12.9, "mean_absolute_difference_in_changes_between_members_as_percent_of_their_mean_size": 11.5}, "r²SCAN-D4 against ωB97M-V": {"on_each_member's_sign": {"agree": 2, "disagree": 0}, "on_each_pair's_order": {"agree": 1, "disagree": 0}, "mean_difference": -4.45, "mean_absolute_difference_as_percent_of_the_mean_size": 4.9, "mean_absolute_difference_in_changes_between_members_as_percent_of_their_mean_size": 19.4}}}]}